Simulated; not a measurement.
{"material": "F-43m InP(110) on R-3 MgTiO₃(10-14)", "family": "junctions of semiconductors and insulators", "design": {"substrate": "MgTiO3", "film": "InP", "fit": 1}, "method": "One abrupt interface between two stoichiometric slabs in vacuum, at 0 K, with the film strained to the substrate. Indices are on the axes of each space group's standard setting. Each crystal was relaxed beforehand in r²SCAN+rVV10 in VASP. The learned potential PET-MAD ranked its faces and endings, and with D3 chose the arrangement, and but for magnetic metals and some other magnets set the film's thinning and inner displacements and each slab's far face, which DFT holds as they are. r²SCAN+rVV10 in our DFT code (PAW, 480 eV, dipole correction) relaxed up to 6 Å on each side of the interface, and the same atoms of each slab alone, for up to three pairs of endings. The values are those of the pair with the highest work of separation less the cost of its two cuts, which is the potential's less what the bare slabs gain in DFT. Band edges are those of the unstrained bulk crystals in HSE06, plus any spin–orbit shift from r²SCAN in VASP, lined up by the atoms' potentials in each slab's middle, and followed to the interface along any field there.", "check_against_measurements": {"summary": "The valence offsets were compared with published measurements on 103 pairs, whatever face was measured, and the conduction offsets on 40, many of them derived from measured gaps. They were 0.91 and 0.93 eV off (root mean square). Half of the valence offsets were within 0.38 eV, but 19 missed by over 1 eV, and the worst by 3.9 eV. Sorted afterwards, those with a face that is said to be made neutral by a partly filled plane, or with a warning of a field, did no better than predicting no change, and those with a gap of over 6 eV were about 1.2 eV off. The work and the dipole are unchecked. About a fifth of the library was added after this comparison: most of its magnets, ordered alloys and semimetals, every crystal of over 24 atoms, and those with Pr, Nd or a noble gas.", "properties": {"valence offset": {"bar": "missed, with a mean error in a change of 0.92 eV, against a bar of 0.35 and 1.76 for predicting no change", "least_change_taken_as_resolved": "0.95 eV"}, "conduction offset": {"bar": "missed, with a mean error in a change of 0.70 eV, against a bar of 0.35 and 1.42 for predicting no change", "least_change_taken_as_resolved": "0.95 eV"}}}, "known_limit": "Our DFT code often warns that a k-mesh, which is shifted off Γ, lacks the crystal's symmetry. For 107 bulk crystals with that warning, the HSE06 gaps were within 0.1 eV of VASP's. Its effect on the slabs is untested.", "warnings": ["Nothing tests how far the two crystals would react in time, or whether this interface could be grown. Other faces, endings or oxygen contents can give very different values."], "caution": "Some of these results are doubtful; see the notes after them.", "substrate": {"formula": "MgTiO3", "space_group": "R-3", "lattice_lengths_A": [5.045, 5.045, 13.805], "face": "(10-14)", "cells_in_the_ending": 1, "outer_planes_before_relaxing": "O, O₂ at 0.7 Å, MgTi at 1.1 Å, MgTi at 1.5 Å (the cut goes through a plane of O₂, and leaves it partly filled, with O)", "on_the_relaxed_bare_face": "each element's outermost atom lies at a depth of 0.0 Å for O, 1.0 Å for Ti and 1.1 Å for Mg", "hse06_gap_eV": 5.27, "r2scan_rvv10_gap_without_spin_orbit_coupling_eV": 4.02, "spin_orbit_coupling_included": false, "bare_ionisation_energy_eV": 8.41, "bare_electron_affinity_eV": 3.14}, "film": {"formula": "InP", "space_group": "F-43m", "lattice_lengths_A": [5.886, 5.886, 5.886], "face": "(110)", "cells_in_the_ending": 1, "outer_planes_before_relaxing": "InP, InP at 2.1 Å", "on_the_relaxed_bare_face": "each element's outermost atom lies at a depth of 0.0 Å for P and 0.7 Å for In", "note": "The lattice lengths are the unstrained crystal's, and the bare levels the strained film's.", "hse06_gap_eV": 1.38, "r2scan_rvv10_gap_without_spin_orbit_coupling_eV": 1.06, "spin_orbit_coupling_included": true, "bare_ionisation_energy_eV": 5.64, "bare_electron_affinity_eV": 4.26}, "fit": "3 cells of InP(110) on 2 of MgTiO₃(10-14), with [1-1-2] along [20-2-1], in 74.9 Å² and 206 atoms; the film is strained by +3.0% and −1.0% in the plane and −0.7% along its normal", "values": {"valence_offset_eV": 3.12, "conduction_offset_eV": -0.77, "work_of_separation_J_per_m2": 0.7, "shortest_distance_across_A": 2.16, "interface_dipole_eV": 0.35, "alignment": "straddling (type I), with the lower conduction edge in InP and the higher valence edge in InP"}, "standard_errors": {}, "definitions": {"valence_offset_eV": "The film's valence edge less the substrate's.", "conduction_offset_eV": "The film's conduction edge less the substrate's.", "work_of_separation_J_per_m2": "The energy to part the interface into two relaxed slabs, with the film still strained.", "shortest_distance_across_A": "The shortest distance between an atom of the substrate and one of the film.", "interface_dipole_eV": "How far joining raises the film's levels against the substrate's, from where a common vacuum level puts them."}, "search": ["the learned potential PET-MAD, with D3's dispersion, relaxed 32 placings, and has a work of separation of 0.74 J/m² for this one", "MgTiO₃ ends, before relaxing and in one cell of its face, in O, O₂ at 0.7 Å, MgTi at 1.1 Å, MgTi at 1.5 Å (the cut goes through a plane of O₂, and leaves it partly filled, with O)", "InP ends, before relaxing and in one cell of its face, in InP, InP at 2.1 Å"], "other_endings": [], "bonding": "shortest distance across 2.16 Å (In–O, the film's atom first); contacts within 1.17 times their covalent radii and 0.7 Å of both atoms' shortest: In–O 4.0 per nm² at 2.16–2.37 Å, P–Ti 1.3 per nm² at 2.66 Å, P–Mg 2.7 per nm² at 2.72–2.77 Å", "structure": {"cell_A": [[0.0, 7.423, 0.0], [-10.089, 0.0, 0.0], [0.0, 0.0, 56.0]], "symbols": "O O O Mg Ti Ti Mg O O O O O O Mg Ti Ti Mg O O O O O O Mg Ti Ti Mg O O O O O O Mg Ti Ti Mg O O O O O O Mg Ti Ti Mg O O O O O O Mg Ti Ti Mg O O O O O O Mg Ti Ti Mg O O O O O O Mg Ti Ti Mg O O O O O O Mg Ti Ti Mg O O O O O O Mg Ti Ti Mg O O O O O O Mg Ti Ti Mg O O O O O O Mg Ti Ti Mg O O O O O O Mg Ti Ti Mg O O O O O O Mg Ti Ti Mg O O O In P In P In P In P In P In P In P In P In P In P In P In P In P In P In P In P In P In P In P In P In P In P In P In P In P In P In P In P In P In P In P In P In P", "substrate_atoms": 140, "positions_from_the_learned_potential_A": [[-3.53, 0.13, 7.47], [-4.42, 4.9, 8.15], [-0.81, 1.17, 8.12], [-4.96, 2.91, 8.59], [-9.93, 6.67, 8.45], [-2.44, 0.72, 8.77], [-2.63, 4.56, 9.03], [-1.66, 6.3, 9.09], [-3.11, 2.53, 9.14], [-4.04, 7.2, 9.97], [-0.99, 3.64, 10.11], [-1.81, 0.96, 10.85], [-3.36, 4.57, 10.92], [-2.5, 6.42, 11.16], [-2.5, 2.63, 11.16], [-5.04, 4.19, 11.61], [-10.08, 0.45, 11.61], [-4.19, 2.29, 11.87], [-0.7, 5.88, 11.93], [-1.53, 3.23, 12.65], [-3.51, 7.03, 12.83], [-4.35, 4.38, 13.56], [-0.84, 0.55, 13.58], [-5.04, 2.38, 13.88], [-0.0, 6.08, 13.89], [-2.52, 0.18, 14.31], [-2.52, 3.89, 14.32], [-1.68, 5.71, 14.62], [-3.22, 1.89, 14.63], [-4.06, 6.66, 15.37], [-0.98, 3.03, 15.54], [-1.83, 0.38, 16.27], [-3.36, 3.98, 16.28], [-2.52, 5.8, 16.59], [-2.52, 2.09, 16.59], [-5.04, 3.61, 17.02], [-0.0, 7.31, 17.02], [-4.2, 1.72, 17.33], [-0.7, 5.31, 17.34], [-1.54, 2.67, 18.07], [-3.51, 6.46, 18.24], [-4.35, 3.81, 18.98], [-0.84, 7.4, 18.99], [-5.04, 1.81, 19.29], [-0.0, 5.51, 19.3], [-2.52, 7.04, 19.72], [-2.52, 3.32, 19.73], [-1.68, 5.15, 20.03], [-3.22, 1.32, 20.05], [-4.06, 6.1, 20.78], [-0.99, 2.46, 20.96], [-1.83, 7.23, 21.69], [-3.37, 3.4, 21.75], [-2.55, 5.25, 22.01], [-2.53, 1.5, 21.99], [-5.06, 3.05, 22.45], [-0.02, 6.7, 22.41], [-4.2, 1.16, 22.75], [-0.73, 4.72, 22.79], [-1.5, 2.04, 23.48], [-3.49, 5.89, 23.69], [-4.46, 3.22, 24.45], [-0.88, 6.78, 24.48], [-5.05, 1.22, 24.72], [-0.07, 4.91, 24.76], [-2.61, 6.59, 25.23], [-2.63, 2.76, 24.91], [-1.56, 4.23, 25.64], [-3.13, 0.85, 25.37], [-4.09, 5.55, 26.13], [-8.58, 0.13, 7.47], [-9.47, 4.9, 8.15], [-5.86, 1.17, 8.12], [-10.0, 2.91, 8.59], [-4.89, 6.67, 8.45], [-7.49, 0.72, 8.77], [-7.67, 4.56, 9.03], [-6.7, 6.3, 9.09], [-8.16, 2.53, 9.14], [-9.09, 7.2, 9.97], [-6.03, 3.64, 10.11], [-6.85, 0.96, 10.85], [-8.41, 4.57, 10.92], [-7.55, 6.42, 11.16], [-7.55, 2.63, 11.16], [-10.09, 4.19, 11.61], [-5.03, 0.45, 11.61], [-9.24, 2.29, 11.87], [-5.74, 5.88, 11.93], [-6.57, 3.23, 12.65], [-8.55, 7.03, 12.83], [-9.39, 4.38, 13.56], [-5.89, 0.55, 13.58], [-10.09, 2.38, 13.88], [-5.04, 6.08, 13.89], [-7.57, 0.18, 14.31], [-7.57, 3.89, 14.32], [-6.73, 5.71, 14.62], [-8.26, 1.89, 14.63], [-9.11, 6.66, 15.37], [-6.03, 3.03, 15.54], [-6.87, 0.38, 16.27], [-8.41, 3.98, 16.28], [-7.57, 5.8, 16.59], [-7.57, 2.09, 16.59], [-10.09, 3.61, 17.02], [-5.04, 7.31, 17.02], [-9.25, 1.72, 17.33], [-5.74, 5.31, 17.34], [-6.58, 2.67, 18.07], [-8.55, 6.46, 18.24], [-9.39, 3.81, 18.98], [-5.89, 7.4, 18.99], [-10.09, 1.81, 19.29], [-5.04, 5.51, 19.3], [-7.57, 7.04, 19.72], [-7.57, 3.32, 19.73], [-6.73, 5.15, 20.03], [-8.26, 1.32, 20.05], [-9.1, 6.08, 20.78], [-6.03, 2.46, 20.98], [-6.86, 7.25, 21.68], [-8.41, 3.4, 21.71], [-7.55, 5.23, 21.96], [-7.55, 1.51, 22.03], [-10.09, 3.04, 22.43], [-5.04, 6.75, 22.45], [-9.24, 1.1, 22.71], [-5.73, 4.75, 22.73], [-6.63, 2.1, 23.56], [-8.56, 5.9, 23.58], [-9.42, 3.17, 24.4], [-5.92, 6.86, 24.44], [-9.98, 1.14, 24.59], [-5.09, 5.01, 24.71], [-7.69, 6.39, 25.07], [-7.64, 2.87, 25.21], [-6.75, 4.66, 25.41], [-8.25, 0.75, 25.64], [-9.12, 5.62, 26.04], [-0.98, 4.02, 47.87], [-1.93, 6.26, 48.53], [-1.2, 7.39, 46.34], [-2.02, 2.41, 46.25], [-1.2, 3.69, 44.16], [-2.01, 6.14, 44.22], [-1.2, 7.38, 42.13], [-2.02, 2.4, 42.13], [-1.2, 3.67, 40.06], [-2.02, 6.11, 40.06], [-1.2, 7.38, 38.0], [-2.02, 2.4, 38.0], [-1.2, 3.67, 35.93], [-2.02, 6.11, 35.93], [-1.2, 7.38, 33.86], [-2.02, 2.4, 33.86], [-1.23, 3.72, 31.8], [-2.03, 6.17, 31.8], [-1.13, 0.17, 29.84], [-2.06, 2.55, 29.67], [-1.03, 4.11, 27.88], [-1.88, 6.46, 27.78], [-7.71, 1.55, 47.87], [-8.66, 3.78, 48.53], [-7.92, 4.92, 46.34], [-8.75, 7.36, 46.25], [-7.92, 1.21, 44.16], [-8.73, 3.67, 44.22], [-7.93, 4.91, 42.13], [-8.75, 7.35, 42.13], [-7.93, 1.19, 40.06], [-8.75, 3.64, 40.06], [-7.93, 4.91, 38.0], [-8.75, 7.35, 38.0], [-7.93, 1.19, 35.93], [-8.75, 3.64, 35.93], [-7.93, 4.91, 33.86], [-8.75, 7.35, 33.86], [-7.88, 1.16, 31.81], [-8.76, 3.59, 31.83], [-7.92, 4.72, 29.7], [-8.73, 7.16, 29.86], [-7.94, 1.05, 27.9], [-8.71, 3.4, 27.7], [-4.34, 6.5, 47.87], [-5.3, 1.31, 48.53], [-4.56, 2.44, 46.34], [-5.38, 4.88, 46.25], [-4.56, 6.16, 44.16], [-5.37, 1.19, 44.22], [-4.57, 2.43, 42.13], [-5.39, 4.88, 42.13], [-4.57, 6.14, 40.06], [-5.39, 1.17, 40.06], [-4.57, 2.43, 38.0], [-5.39, 4.88, 38.0], [-4.57, 6.14, 35.93], [-5.39, 1.17, 35.93], [-4.57, 2.43, 33.86], [-5.39, 4.88, 33.86], [-4.57, 6.16, 31.82], [-5.34, 1.2, 31.75], [-4.6, 2.45, 29.59], [-5.4, 4.88, 29.76], [-4.39, 6.44, 28.07], [-5.46, 1.25, 27.5]], "relaxed_positions_A": [[-3.53, 0.13, 7.47], [-4.42, 4.9, 8.15], [-0.81, 1.17, 8.12], [-4.96, 2.91, 8.59], [-9.93, 6.67, 8.45], [-2.44, 0.72, 8.77], [-2.63, 4.56, 9.03], [-1.66, 6.3, 9.09], [-3.11, 2.53, 9.14], [-4.04, 7.2, 9.97], [-0.99, 3.64, 10.11], [-1.81, 0.96, 10.85], [-3.36, 4.57, 10.92], [-2.5, 6.42, 11.16], [-2.5, 2.63, 11.16], [-5.04, 4.19, 11.61], [-10.08, 0.45, 11.61], [-4.19, 2.29, 11.87], [-0.7, 5.88, 11.93], [-1.53, 3.23, 12.65], [-3.51, 7.03, 12.83], [-4.35, 4.38, 13.56], [-0.84, 0.55, 13.58], [-5.04, 2.38, 13.88], [0.0, 6.08, 13.89], [-2.52, 0.18, 14.31], [-2.52, 3.89, 14.32], [-1.68, 5.71, 14.62], [-3.22, 1.89, 14.63], [-4.06, 6.66, 15.37], [-0.98, 3.03, 15.54], [-1.83, 0.38, 16.27], [-3.36, 3.98, 16.28], [-2.52, 5.8, 16.59], [-2.52, 2.09, 16.59], [-5.04, 3.61, 17.02], [0.0, 7.31, 17.02], [-4.2, 1.72, 17.33], [-0.7, 5.31, 17.34], [-1.54, 2.67, 18.07], [-3.51, 6.46, 18.24], [-4.35, 3.81, 18.98], [-0.84, 7.4, 18.99], [-5.04, 1.81, 19.29], [0.0, 5.51, 19.3], [-2.52, 7.04, 19.72], [-2.52, 3.32, 19.73], [-1.68, 5.15, 20.03], [-3.22, 1.32, 20.05], [-4.07, 6.1, 20.77], [-0.99, 2.46, 20.96], [-1.83, 7.23, 21.68], [-3.37, 3.41, 21.74], [-2.54, 5.25, 22.03], [-2.52, 1.51, 22.0], [-5.05, 3.05, 22.47], [-0.02, 6.7, 22.41], [-4.2, 1.16, 22.75], [-0.72, 4.72, 22.78], [-1.5, 2.04, 23.48], [-3.49, 5.89, 23.69], [-4.45, 3.22, 24.44], [-0.88, 6.79, 24.47], [-5.05, 1.21, 24.75], [-0.07, 4.92, 24.77], [-2.6, 6.6, 25.23], [-2.63, 2.76, 24.94], [-1.57, 4.26, 25.63], [-3.13, 0.85, 25.37], [-4.08, 5.55, 26.13], [-8.58, 0.13, 7.47], [-9.47, 4.9, 8.15], [-5.86, 1.17, 8.12], [-10.0, 2.91, 8.59], [-4.89, 6.67, 8.45], [-7.49, 0.72, 8.77], [-7.67, 4.56, 9.03], [-6.7, 6.3, 9.09], [-8.16, 2.53, 9.14], [-9.09, 7.2, 9.97], [-6.03, 3.64, 10.11], [-6.85, 0.96, 10.85], [-8.41, 4.57, 10.92], [-7.55, 6.42, 11.16], [-7.55, 2.63, 11.16], [-10.09, 4.19, 11.61], [-5.03, 0.45, 11.61], [-9.24, 2.29, 11.87], [-5.74, 5.88, 11.93], [-6.57, 3.23, 12.65], [-8.55, 7.03, 12.83], [-9.39, 4.38, 13.56], [-5.89, 0.55, 13.58], [-10.09, 2.38, 13.88], [-5.04, 6.08, 13.89], [-7.57, 0.18, 14.31], [-7.57, 3.89, 14.32], [-6.73, 5.71, 14.62], [-8.26, 1.89, 14.63], [-9.11, 6.66, 15.37], [-6.03, 3.03, 15.54], [-6.87, 0.38, 16.27], [-8.41, 3.98, 16.28], [-7.57, 5.8, 16.59], [-7.57, 2.09, 16.59], [-10.09, 3.61, 17.02], [-5.04, 7.31, 17.02], [-9.25, 1.72, 17.33], [-5.74, 5.31, 17.34], [-6.58, 2.67, 18.07], [-8.55, 6.46, 18.24], [-9.39, 3.81, 18.98], [-5.89, 7.4, 18.99], [-10.09, 1.81, 19.29], [-5.04, 5.51, 19.3], [-7.57, 7.04, 19.72], [-7.57, 3.32, 19.73], [-6.73, 5.15, 20.03], [-8.26, 1.32, 20.05], [-9.1, 6.08, 20.77], [-6.03, 2.46, 20.99], [-6.86, 7.25, 21.68], [-8.41, 3.4, 21.71], [-7.55, 5.23, 21.98], [-7.54, 1.52, 22.04], [-10.08, 3.05, 22.44], [-5.04, 6.76, 22.46], [-9.24, 1.11, 22.71], [-5.73, 4.76, 22.73], [-6.63, 2.1, 23.56], [-8.56, 5.91, 23.58], [-9.41, 3.18, 24.39], [-5.91, 6.86, 24.43], [-9.96, 1.14, 24.61], [-5.09, 5.02, 24.73], [-7.69, 6.39, 25.09], [-7.65, 2.86, 25.25], [-6.75, 4.67, 25.42], [-8.25, 0.75, 25.63], [-9.13, 5.62, 26.05], [-0.98, 4.01, 47.89], [-1.94, 6.24, 48.55], [-1.2, 7.38, 46.36], [-2.02, 2.4, 46.27], [-1.2, 3.67, 44.18], [-2.01, 6.13, 44.24], [-1.21, 7.37, 42.15], [-2.03, 2.39, 42.15], [-1.21, 3.66, 40.08], [-2.03, 6.1, 40.08], [-1.21, 7.37, 38.02], [-2.03, 2.39, 38.02], [-1.21, 3.66, 35.95], [-2.03, 6.1, 35.95], [-1.21, 7.37, 33.88], [-2.03, 2.39, 33.88], [-1.23, 3.71, 31.82], [-2.04, 6.16, 31.81], [-1.13, 0.17, 29.89], [-2.06, 2.55, 29.69], [-1.02, 4.13, 27.92], [-1.85, 6.49, 27.78], [-7.71, 1.53, 47.89], [-8.66, 3.77, 48.55], [-7.92, 4.9, 46.36], [-8.75, 7.34, 46.27], [-7.93, 1.2, 44.18], [-8.74, 3.65, 44.24], [-7.93, 4.89, 42.15], [-8.75, 7.34, 42.15], [-7.93, 1.18, 40.08], [-8.75, 3.63, 40.08], [-7.93, 4.89, 38.02], [-8.75, 7.34, 38.02], [-7.93, 1.18, 35.95], [-8.75, 3.63, 35.95], [-7.93, 4.89, 33.88], [-8.75, 7.34, 33.88], [-7.88, 1.14, 31.84], [-8.77, 3.56, 31.85], [-7.93, 4.68, 29.72], [-8.74, 7.12, 29.9], [-7.95, 1.04, 27.96], [-8.72, 3.38, 27.69], [-4.35, 6.48, 47.89], [-5.3, 1.29, 48.55], [-4.56, 2.43, 46.36], [-5.39, 4.87, 46.27], [-4.56, 6.15, 44.18], [-5.37, 1.18, 44.24], [-4.57, 2.42, 42.15], [-5.39, 4.86, 42.15], [-4.57, 6.13, 40.08], [-5.39, 1.15, 40.08], [-4.57, 2.42, 38.02], [-5.39, 4.86, 38.02], [-4.57, 6.13, 35.95], [-5.39, 1.15, 35.95], [-4.57, 2.42, 33.88], [-5.39, 4.86, 33.88], [-4.58, 6.14, 31.84], [-5.34, 1.19, 31.76], [-4.61, 2.44, 29.61], [-5.4, 4.87, 29.76], [-4.37, 6.45, 28.08], [-5.47, 1.24, 27.49]], "largest_force_eV_per_A": 0.068}, "notes_on_the_results": {"warnings": ["MgTiO₃'s bare levels, and so the dipole, are those of its partly filled plane, and may be far from a real surface's. So may the line-up, where the crystals hardly bond."]}, "run_times": ["structure search with the learned potential PET-MAD and D3 (206 atoms): 319 s on 16 vCPUs (Intel Xeon).", "r²SCAN+rVV10 potentials and edges of a bulk crystal in our DFT code, 2 runs (2 to 10 atoms): 5 to 13 s each on 16 vCPUs (AMD EPYC, Intel Xeon).", "HSE06 band edges of a bulk crystal in our DFT code, 2 runs (2 to 10 atoms): 7 to 19 s each on 16 vCPUs (AMD EPYC, Intel Xeon).", "r²SCAN+rVV10 relaxation of a slab in our DFT code, 3 runs (66 to 206 atoms): 61 to 590 s each on 16 vCPUs (Intel Xeon).", "r²SCAN+rVV10 single point of a slab in our DFT code, 3 runs (66 to 206 atoms): 67 to 302 s each on 16 vCPUs (Intel Xeon)."]}